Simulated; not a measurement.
{"formula": "Sr4S3", "space_group": "R-3m", "property": "relaxed structure and formation energy", "method": {"name": "r²SCAN+rVV10", "program": "dft", "known_error": "On layered crystals in our tests, it missed measured formation enthalpies by 0.08 eV per atom and volumes by 1.9% on average. Its competing phases and elements may have used any of our builds. Put on one zero, their energies agreed within 0.13 meV per atom in nine of ten, but about one magnetic run in fifty ended in another state."}, "notes": ["A learned potential took the relaxation's first steps, and DFT finished it. No distortion of lower symmetry was looked for, except any that an order of spins or orbitals brings, so the crystal may be unstable against one.", "The states at the Fermi level are averaged over about 0.1 eV.", "A label such as Sr1 counts that element's sites, in the structure's order."], "caution": "Some of these results are doubtful; see the notes after them.", "structure": {"cell": {"a": 4.244, "c": 42.018}, "sites": [["Sr", "6c", 0, 0, 0.1243], ["Sr", "6c", 0, 0, 0.3745], ["S", "3a", 0, 0, 0], ["S", "6c", 0, 0, 0.2503]], "relaxed_in": "r²SCAN+rVV10", "before_relaxation": {"source": "a guess, made by putting other elements into a known structure and scaling its cell", "space_group": "R-3m", "cell": {"a": 4.305, "c": 42.361}, "sites": [["Sr", "6c", 0, 0, 0.1261], ["Sr", "6c", 0, 0, 0.3751], ["S", "3a", 0, 0, 0], ["S", "6c", 0, 0, 0.249]]}}, "values": {"formation_energy_eV_per_atom": -2.091, "cohesive_energy_eV_per_atom": 4.52, "band_gap_eV": 0.0, "states_at_fermi_level_per_eV_per_atom": 0.18, "unenhanced_sommerfeld_coefficient_mJ_per_K2_per_mol_of_atoms": 0.43, "density_g_per_cm3": 3.39, "volume_Å3_per_atom": 31.21, "magnetic_order": "ferrimagnetic", "kind_of_order_is_decided_in_this_method": false, "net_moment_μB_per_formula_unit": 0.06, "dimensions_of_bonding": 2, "is_polar": false, "nearest_neighbours_Å": {"Sr–S": 3.0}, "neighbours": {"Sr1": "3 S at 3.00 Å [SrS₃, with angles of 90°]", "Sr2": "6 S (3 at 3.00 and 3 at 3.02 Å) [SrS₆ octahedron]", "S1": "6 Sr at 3.00 Å", "S2": "6 Sr (3 at 3.00 and 3 at 3.02 Å)"}, "energy_above_hull_meV_per_atom": null}, "notes_on_the_results": {"notes": ["Relaxing this order promised next to no gain, so its structure is the one that was relaxed without spin.", "The energy above the hull has no value, since the competing phases weren't searched for spins that no one atom holds, which could lower them too. Nor were the elements, so the formation energy may be too low. The crystal's state without spin lies at least 44 meV per atom above the hull, by our list of measured and predicted phases in the same method, and perhaps much more.", "Through its 3 S, Sr1 shares edges with 3 Sr, and corners with 9 Sr (Sr–S–Sr 90 to 180°). Through its 6 S, Sr2 shares edges with 12 Sr, and corners with 6 Sr (Sr–S–Sr 180°).", "The strongest bonds, judged by their lengths, form layers, and the shortest contact between those is Sr–Sr at 4.32 Å.", "The formation energy is relative to fcc Sr (ferromagnetic in r²SCAN+rVV10, unlike the real metal; the moments lower that metal by about 8 meV per Sr atom) and orthorhombic S₈.", "The magnetic order is undecided, since the lowest states are too close to rank with confidence. The spin density's absolute value adds up to 0.55 μB per formula unit, and the moments within atomic spheres, without their signs, to 0.01. Before it's relaxed, this state lies 1.1 meV per atom below the one without spin, and 1.0 on a finer k-mesh. DFT often gives a metal weak moments that the real one lacks, so this one's may not be real.", "The lowest antiferromagnetic state lies level with this one, with the full k-points and before either is relaxed.", "It has no gap, as the valence and conduction bands overlap, by at least 0.51 eV.", "The Sr–Sr contact of 4.32 Å isn't counted as a bond, but is at most 5% longer than the bonds in Sr metal, so the crystal's bonding may well be three-dimensional after all."]}, "run_times": {"relaxation_and_ground_state": ["The learned potential PET-MAD, first guess at the structure, which DFT may not use (7 atoms): 14 s on 4 vCPUs (AMD EPYC).", "r²SCAN+rVV10 single point, 4 runs (7 atoms): from 6 s (169 k-points, light settings) to 17 s (49 k-points, spin-polarised) on 4 vCPUs (AMD EPYC), summing to 40 s.", "r²SCAN+rVV10 relaxation (7 atoms, 196 k-points, 5 steps): 5 s on 16 vCPUs (AMD EPYC).", "r²SCAN+rVV10 single point, 23 runs: from 8 s (7 atoms, 128 k-points, light settings) to 3.0 min (7 atoms, 1,024 k-points, spin-polarised) on 4 vCPUs (Intel Xeon), summing to 13 min.", "r²SCAN+rVV10 single point with band energies, 5 runs (7 atoms, 512 k-points, spin-polarised): from 39 s (bands at 11 k-points) to 2.0 min (bands at 111 k-points) on 4 vCPUs (Intel Xeon), summing to 5.0 min.", "Together these used 77 vCPU-minutes."]}}